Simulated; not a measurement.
{"capacitor": "A film of polar (Pca2₁) HfO₂ (001), 8 cation planes thick, at the polar bulk's lattice, between Ru(0001) electrodes, polarised upwards, with one O moved from the film's outermost layer into the electrode at the bottom face", "model": "It's a periodic stack at 0 K, which starts as one domain with abrupt, coherent interfaces, though the search may move their outermost anions. One slab of the electrode joins the film's top to the next image's bottom, which shorts the capacitor. The cell's area is 78.5 Å², each plane has 6 of the film's cations, and the electrodes are strained onto it. Unless a change is named, the film starts stoichiometric, with each face ending in half of a plane of O, one for each outermost cation. Polarisation is counted from the cubic fluorite's, with every O kept between its two planes of cations.", "method": "Plane-wave PAW DFT in VASP 6.6.1 at 520 eV, with 3 irreducible k-points, Gaussian smearing of 0.15 eV and no spin. For each face the learned potential PET-MAD proposed structures, from a basin-hopping search of the registry and the outermost atoms' places, at one orientation of the electrode. Where it found several low ones, they were ranked by three DFT steps each, in a film of 6 cation planes whose middle was held as in the bulk. The whole stack's atoms and its third cell vector were then relaxed in r²SCAN+rVV10, with PET-MAD proposing the steps. Every other method is a single point on that structure. In that relaxed stack PET-MAD tried 18 anions to take and 24 places for the atom. After three DFT steps its best starts had 0.00 eV (where the defect left its sort of site) and 0.53 eV (where the defect left its sort of site) over the one that was relaxed in r²SCAN+rVV10, as a neutral cell. The defect repeats every 79 Å² (1.3×10¹⁴ cm⁻²), with its nearest image 7.2 Å away. A defect can trade electrons with the electrodes, and a charged one is then a sheet of charge, which can cost more than a dilute one would. No atom enters or leaves the cell. Where atoms took each other's sites, the defect is given where it ended. The emptied site is carried with the cation planes beside it. The bands' shifts are those of the electrostatic potential at the cations. A barrier is the distance from the Fermi level to the film's band edge, extrapolated to its outermost cations along the straight line of the electrostatic potential at its middle's atoms, whose slope is the field. In a polar (001) fluorite that line is fitted with a tail from each face, which falls to 31% a plane, so its field is the one that the middle would have without the faces' distortions. r²SCAN+rVV10's edges are those of a crystal that repeats the film's middle, on a Γ-centred mesh and without spin–orbit coupling. A layer's offset is null where it lacks a fifth or more of the bulk's anions. The outermost layer has the O on both sides of the outermost cations.", "known_errors": "Against measurements of which electrode takes more oxygen from Hf₀.₅Zr₀.₅O₂, three of four pairs are in the right order, which just misses our mark. TiN rightly comes before RuO₂, Mo and Pt, but W wrongly comes after Pt, by 0.3 eV (9%). Faces of nearly the same energy can have very different barriers, and the search can miss a lower one. Between HfO₂, Hf₀.₅Zr₀.₅O₂ and ZrO₂ on one electrode, beyond the usual shift between those films, 30% of the barriers differed by over 0.25 eV (14% of their mean), and the worst by 2.5 eV, which can reverse the change on switching. So such a difference may come from the face that was found, and not from the film or electrode.", "numerical_checks": "The relaxation took 5 DFT points, and left a largest force of 0.022 eV/Å. A single point with spin, repeated with a tighter tolerance as it hadn't settled, ended with no moment over 0.05 µB.", "doubts": ["The electrode is strained by up to 6.4%.", "Some of these results are doubtful; see the notes after them."], "the_film's_bulk": {"lattice": "stress-free", "atoms_in_its_cell": 12, "that_cell's_r²SCAN+rVV10_edges_A": [5.221, 5.012, 5.035], "angles_deg": [90.0, 90.0, 90.0], "gaps_eV": {"r²SCAN+rVV10": 4.95, "PBEsol": 4.36, "LDA": 4.28, "RPBE": 4.54, "TASK": 5.82, "HSE06": 6.12}, "the_polar_phase's_r²SCAN+rVV10_polarisation_across_the_film_uC_per_cm2": 54.8, "its_PBEsol_optical_permittivity": 5.0}, "the_electrodes": {"crystal": "hcp Ru", "face": "Ru(0001)", "r²SCAN+rVV10_bulk_a_b_c_A": [2.699, 2.699, 4.255], "principal_strains_to_fit_the_film_percent": [2.2, -6.4], "atomic_planes": 6, "atoms_in_its_first_plane": {"Ru": 13}}, "energy_to_make_it_eV": {"r²SCAN+rVV10": 3.4, "PBEsol": 3.42, "LDA": 3.33, "RPBE": 3.5, "the_methods_agree_in_sign": "yes", "PBEsol_on_a_finer_k-mesh": 3.43}, "without_the_defect": {"outcome": "It stays polar, with 107% of the bulk's polarisation across its middle.", "r²SCAN+rVV10_barriers_at_the_bottom_and_top_eV": {"for_electrons": [2.38, 2.88], "for_holes": [2.61, 2.11]}, "r²SCAN+rVV10_upward_field_MV_per_cm": 2.8}, "r²SCAN+rVV10_surroundings": {"the_emptied_site": {"height_above_the_bottom_cation_plane_A": -1.31, "its_nearest_atoms_before_A": "Ru 2.08; Hf 2.13; Hf 2.15; Ru 2.21; O 2.38; O 2.71; O 2.81; Ru 2.88", "and_after_A": "Ru 1.88; Ru 2.00; O 2.11; Hf 2.24; Hf 2.29; O 2.57; O 2.80; Ru 2.83"}, "the_moved_or_added_atom": {"height_above_the_bottom_cation_plane_A": -3.38, "its_nearest_atoms_A": "Ru 1.98; Ru 2.02; Ru 2.03; Ru 2.13; Ru 2.35; O 2.50; Ru 2.65; Ru 2.81", "Bader_charge_e": -0.93, "depth_past_the_electrode's_first_plane_of_metal_A": 0.42}, "electrons_that_the_electrode's_own_atoms_gain_at_the_bottom_and_top_by_Bader": [-0.11, 0.04], "cation_planes_from_the_bottom": {"height_A": [0.0, 2.5, 5.02, 7.53, 10.04, 12.54, 15.03, 17.44], "cations'_offset_above_their_layer's_anions_A": [null, 0.31, 0.31, 0.32, 0.32, 0.32, 0.34, null], "that_offset_in_the_bulk_A": [0.29, 0.29, 0.29, 0.29, 0.29, 0.29, 0.29, 0.29], "states_at_the_Fermi_level_per_eV_and_cation": [0.068, 0.0038, 0.00025, 2e-05, 4.9e-05, 0.00052, 0.006, 0.14], "cations'_mean_Bader_charge_e": [2.52, 2.65, 2.65, 2.65, 2.66, 2.66, 2.65, 2.41], "that_offset_without_the_defect_A": [null, 0.29, 0.3, 0.31, 0.31, 0.31, 0.33, null], "the_defect's_shift_of_the_bands_against_the_Fermi_level_eV": [-0.05, -0.14, -0.13, -0.1, -0.07, -0.04, -0.02, 0.0]}}, "r²SCAN+rVV10_structure": {"formula": "O96Hf48Ru78", "cell_A": [[5.221, 5.012, 0.0], [-5.221, 10.024, 0.0], [0.696, 2.381, 33.699]], "only_these_atoms_are_printed": "those within 4.5 Å of the defect", "the_emptied_site_x_y_z_A": [-3.85, 11.04, -1.31], "atoms_x_y_z_A": "Ru 2.61 3.18 -7.33; Ru 0.20 2.03 -7.31; Ru 0.60 4.76 -7.31; Ru 2.12 4.64 -5.26; Ru -0.29 3.50 -5.23; Ru 1.67 1.94 -5.18; Ru -3.94 9.22 -5.15; Ru -1.53 10.43 -5.15; Ru 0.10 6.19 -5.14; Ru 2.50 7.30 -5.13; Ru -2.31 5.04 -5.13; Ru -1.16 13.08 -5.08; Ru 4.54 5.78 -5.05; O 1.00 2.88 -3.38; Ru -1.73 3.54 -3.14; Ru -1.09 8.95 -3.11; Ru 2.98 5.87 -3.10; Ru -3.06 10.54 -3.08; Ru -1.40 6.21 -3.08; Ru -3.43 7.73 -3.05; Ru -0.66 11.50 -3.04; Ru -0.20 14.25 -3.00; Ru 0.68 4.84 -2.99; Ru 2.82 3.11 -2.54; Ru -0.09 1.56 -2.37; O -4.16 8.50 -1.24; O -1.12 3.21 -1.19; O 1.47 3.97 -1.18; O -1.38 8.63 -1.15; Hf -2.66 7.50 -0.03; Hf 0.01 14.83 -0.03; Hf 2.59 7.49 0.00; Hf -0.03 9.69 0.00; Hf -0.03 4.70 0.01; Hf -2.67 12.46 0.05; O 3.46 5.75 0.63; O -1.76 10.77 0.66; O 0.86 1.45 0.69; O -1.10 13.41 1.08; O -3.70 8.85 1.22; O -1.13 3.38 1.27; O 1.47 3.80 1.29; Hf -2.29 9.78 2.51; Hf 0.31 2.45 2.56"}, "notes_on_the_results": {"doubts": ["The moved or added atom left the layer that it was put in, so the energy is that of the place where it ended."]}, "run_times": ["r²SCAN+rVV10 relaxation of the film's bulk crystal in VASP (12 atoms): 678 s on 32 vCPUs (AMD EPYC).", "r²SCAN+rVV10, PBEsol, LDA, RPBE, TASK band edges of the film's bulk crystal in VASP (12 atoms): 100 s on 32 vCPUs (AMD EPYC).", "HSE06 band edges of the film's bulk crystal in VASP (12 atoms): 1,671 s on 32 vCPUs (AMD EPYC).", "r²SCAN+rVV10 Berry phases and PBEsol optical permittivity of the film's bulk crystal in VASP (12 atoms): 1,045 s on 32 vCPUs (AMD EPYC).", "r²SCAN+rVV10 relaxation of an electrode's bulk crystal in VASP (2 atoms): 217 s on 16 vCPUs (AMD EPYC).", "search for an interface's structure with the learned potential PET-MAD, 2 runs (150 atoms): 565 to 668 s each on 32 vCPUs (AMD EPYC, Intel Xeon).", "first relaxation of a capacitor with the learned potential PET-MAD, 8 runs (186 to 222 atoms): 17 to 30 s each on 8 vCPUs (AMD EPYC, Intel Xeon).", "r²SCAN+rVV10 relaxation of a capacitor in VASP, with steps from PET-MAD, 11 runs (186 to 222 atoms): 3,399 to 9,180 s each on 32 vCPUs (AMD EPYC, Intel Xeon).", "search for a defect's site with the learned potential PET-MAD (222 atoms): 533 s on 32 vCPUs (AMD EPYC).", "r²SCAN+rVV10 single point of a capacitor in VASP, with Bader charges by critic2, 2 runs (222 atoms): 2,689 to 6,499 s each on 32 vCPUs (AMD EPYC, Intel Xeon).", "PBEsol, LDA, RPBE single points of a capacitor in VASP, 2 runs (222 atoms): 4,177 to 4,199 s each on 32 vCPUs (AMD EPYC).", "PBEsol single point of a capacitor in VASP, 2 runs (222 atoms): 1,903 to 2,204 s each on 32 vCPUs (AMD EPYC, Intel Xeon).", "r²SCAN+rVV10 single point of a capacitor with spin in VASP, 2 runs (222 atoms): 5,933 to 8,725 s each on 32 vCPUs (AMD EPYC).", "tighter r²SCAN+rVV10 single point of a capacitor with spin in VASP (222 atoms): 9,205 s on 32 vCPUs (AMD EPYC).", "TASK single point of a capacitor in VASP (222 atoms): 3,261 s on 32 vCPUs (Intel Xeon).", "r²SCAN+rVV10 band edges and Berry phase of a crystal that repeats the film's middle in VASP (12 atoms): 108 s on 32 vCPUs (AMD EPYC)."]}